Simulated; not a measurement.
{"reaction": "Ru(acac)2(CO) + N2H4 → Ru(acac)2(NH2)2(CO)", "what": "Oxidative addition in the gas: the metal inserts into the N–NH2 bond of N2H4.", "abbreviations": {"acac": "acetylacetonate, C5H7O2"}, "about": "One reaction of two uncharged molecules in the gas. The first is a precursor for atomic layer or chemical vapour deposition, a fragment of one or the product of its earlier exchanges, and the other a co-reactant, etchant, by-product or radical that it may meet. Such reactions run where doses overlap, and are only analogues of those on a surface. The reaction was listed by rule, so the same pair may react faster in another way, and its molecules may never have been made. Each is taken as a monomer, though some, such as BH3 and many of Al's, dimerise. Formulas show which atoms are joined, and no multiple bonds.", "method": {"program": "PySCF 2.15.1, in Gaussian basis sets with density fitting. Elements beyond Kr have scalar-relativistic core potentials, and lighter ones no relativity.", "search": "The learned potential OrbMol-v2 searched each molecule's shapes, conformers and spins. It sought the path from random guesses with the bonds half made, and by drawing the free molecules together, and followed each saddle down on both sides. Isomers of one complex are taken to interconvert freely.", "structures": "The lowest few forms of each molecule and the lowest path's saddles were relaxed in ωB97X-D3(BJ), in def2-TZVP with def2-SVP on C and H. So were that path's intermediates, and the reactants' complex and the deepest one where the potential binds them by over 34 kJ/mol, in one whole spin. That functional also gave the harmonic vibrations (by finite differences), the dipoles, the Mayer bond orders and the Hirshfeld charges, whose free atoms are spherical, spin-restricted Hartree–Fock ones.", "energies": "Single points on those structures in def2-TZVPD, with no counterpoise correction. ωB97M-V is the main method, and each molecule has the spin that is lowest in it. Open shells are unrestricted, and so is a singlet saddle, pair's complex or molecule with a partly filled d shell, where ωB97X-D3(BJ) finds that lower. Those states were tested for stability only in that functional, from which the others start. The d⁰ molecules of Cr, Ru and Os were tested too, unless a doubt says otherwise, but are taken as open shells only where all four functionals prefer that by 8 kJ/mol or more, since exact exchange favours it. Other singlet molecules are restricted and untested. r²SCAN has no exact exchange, and usually puts barriers too low. Spin–orbit coupling is left out, but for the levels of free O, OH and halogen atoms, which are from separate first-order PBE0 runs in our DFT code.", "thermal_terms": "Ideal gases at 1 bar, of rigid rotors with unscaled harmonic vibrations, each in one conformer. The entropy of modes under about 100 cm⁻¹ is damped by Grimme's formula. All the methods share these terms.", "rates": "Transition-state theory from the free reactants over each saddle, with Eckart's tunnelling. That is in series with their meeting, as hard spheres 5 Å across, and with the products' parting, by detailed balance with such a meeting (or for a single product, with its falling apart at kT/h). They're forward rates, in the limit of high pressure, with any complex in a steady state. An error of 10 kJ/mol changes one eightfold at 300 °C. The shared entropies' error can be tenfold too, and isn't in the spread."}, "known_errors": ["Against measurements on small molecules, ωB97M-V missed three of our five marks. Its reaction enthalpies are off by 7 kJ/mol on average (8%) in 27 cases with no transition metal, which passed, and by 20 (24%) in 14 with one, which missed. Its 16 rates of abstraction are off threefold on average, which passed. Its 12 other rates are off twentyfold, and their changes between like cases by 106%, which missed. The worst are its only two of transition metals: Ti(NMe2)4 with NH3 is ten million times too slow, for no known reason, and Fe(CO)4 with H2, which changes spin, 20,000 times too fast. Its 20 activation energies are off by 7 kJ/mol (42%), which missed. In that order CCSD(T), which lacks that Ti case, is off by 6%, 16%, elevenfold, eightfold and 21%. Four more cases have no calculated rate. Nearly all the rates are of silanes and germanes, and none is of Mo, W, Ru, Rh or Ir, nor of an exchange between centres, a silylation, an addition to an oxo or a transfer of O.", "In 47 random cases with a rate, most of them small, a separate search from other random starts gave one over ten times higher in 1 (2%), by 300,000 times, and over ten times lower in 2.", "DFT refines only the potential's lowest saddle for a stage, unless that fails. "], "molecules": {"Ru(acac)2(CO)": {"spin": "singlet", "charges_e": ["Ru +0.49"], "dipole_D": 1.75, "symmetry_number": 2}, "N2H4": {"spin": "singlet", "reacting_bonds": ["N–N 1.42 Å, order 1.08"], "charges_e": ["N -0.23"], "dipole_D": 2.04, "symmetry_number": 2}, "Ru(acac)2(NH2)2(CO)": {"search": "This form is from a further search, which started from a minimum that was met in seeking a path to it. It's 10 kJ/mol under the first search's in ωB97M-V, from which the path was sought.", "spin": "singlet", "reacting_bonds": ["Ru–N 1.83 Å, order 1.38", "Ru–N 1.87 Å, order 1.21"], "charges_e": ["Ru +0.64"], "dipole_D": 3.96, "symmetry_number": 1}}, "the_parted_bond_in_the_product": "N–N 2.96 Å, order 0.15", "reaction_enthalpy_at_298_K_kJ_mol": {"ωB97M-V": 2.1, "PW6B95-D3(BJ)": -2.2, "PBE0-D3(BJ)": -4.5, "r²SCAN-D4": -63.0, "range": "65.1 kJ/mol, 363% of their mean size", "signs": "differ"}, "of_which_zero_point_kJ_mol": -2.4, "reaction_entropy_at_298_K_J_mol_K": -160.6, "ωB97M-V_reaction_free_energy_at_1_bar_kJ_mol": {"100 °C": 62.2, "200 °C": 78.0, "300 °C": 93.5, "400 °C": 108.6}, "paths": [{"whole_spin": "singlet", "tries": 420, "path": "The lowest found. A lower one may exist.", "stages": [{"saddle_between": "the reactants' complex and an intermediate with both the old and the new bonds, by descents on the potential, whose saddle is like this one", "imaginary_mode_cm-1": "217i", "enthalpy_over_the_free_reactants_at_298_K_kJ_mol": {"ωB97M-V": 7.5, "PW6B95-D3(BJ)": 18.4, "PBE0-D3(BJ)": 24.3, "r²SCAN-D4": 15.2, "range": "16.8 kJ/mol, 103% of their mean size", "signs": "agree"}, "of_which_zero_point_kJ_mol": 5.1, "entropy_at_298_K_J_mol_K": -172.1, "parting": ["N–N 1.43 Å, order 1.06"], "forming": ["Ru–N 2.07 Å, order 0.53", "Ru–N 2.41 Å, order 0.18"], "charge_on_the_first_reactants_atoms_e": -0.29, "structure_Å": "Ru 0.00 0.00 0.00; C 4.14 -0.70 0.05; H 3.99 -0.20 -0.92; H 4.85 -1.52 -0.08; H 4.56 0.05 0.74; C 2.80 -1.15 0.58; O 1.95 -0.20 0.79; C 2.57 -2.50 0.79; H 3.35 -3.20 0.51; C 1.38 -3.03 1.41; C 1.20 -4.54 1.37; H 0.61 -4.87 2.24; H 0.63 -4.79 0.46; H 2.15 -5.08 1.34; O 0.50 -2.35 1.95; C 2.21 1.70 -3.23; H 2.69 1.28 -4.12; H 2.97 2.19 -2.60; H 1.49 2.48 -3.53; C 1.49 0.66 -2.41; O 0.88 1.14 -1.39; C 1.54 -0.68 -2.81; H 2.12 -0.91 -3.70; C 0.90 -1.77 -2.17; C 1.09 -3.16 -2.71; H 1.75 -3.71 -2.01; H 0.12 -3.68 -2.72; H 1.53 -3.17 -3.71; O 0.18 -1.69 -1.13; C -1.67 0.38 -0.66; O -2.70 0.64 -1.10; N -0.06 1.28 1.63; H -0.73 2.03 1.67; H 0.86 1.59 1.94; N -0.55 0.14 2.35; H -1.01 0.38 3.22; H 0.20 -0.55 2.47"}, {"imaginary_mode_cm-1": "669i", "enthalpy_over_the_free_reactants_at_298_K_kJ_mol": {"ωB97M-V": 121.1, "PW6B95-D3(BJ)": 114.0, "PBE0-D3(BJ)": 110.7, "r²SCAN-D4": 62.8, "range": "58.3 kJ/mol, 57% of their mean size", "signs": "agree"}, "of_which_zero_point_kJ_mol": -5.8, "entropy_at_298_K_J_mol_K": -167.9, "parting": ["N–N 1.99 Å, order 0.52"], "forming": ["Ru–N 1.89 Å, order 1.06", "Ru–N 2.12 Å, order 0.63"], "charge_on_the_first_reactants_atoms_e": -0.11, "spin_on_them": 0.48, "structure_Å": "Ru 0.00 0.00 0.00; C 1.52 -3.35 -0.87; H 0.49 -3.29 -1.26; H 2.18 -2.84 -1.59; H 1.81 -4.41 -0.78; C 1.57 -2.62 0.46; O 1.55 -1.34 0.42; C 1.67 -3.37 1.63; H 1.81 -4.45 1.52; C 1.70 -2.85 2.98; C 2.16 -3.82 4.06; H 1.81 -3.47 5.04; H 3.26 -3.84 4.07; H 1.80 -4.84 3.86; O 1.41 -1.69 3.32; C -0.07 -1.74 -3.98; H 0.50 -1.55 -4.89; H 0.08 -2.78 -3.67; H -1.15 -1.60 -4.17; C 0.34 -0.83 -2.84; O -0.37 -0.94 -1.79; C 1.44 0.02 -3.00; H 1.97 -0.01 -3.96; C 1.90 0.95 -2.05; C 3.08 1.83 -2.37; H 3.89 1.60 -1.66; H 3.44 1.69 -3.39; H 2.80 2.88 -2.22; O 1.39 1.15 -0.90; C -1.34 1.24 -0.28; O -2.17 2.00 -0.45; N 0.02 0.19 1.88; H -0.61 0.72 2.46; H 0.67 -0.42 2.41; N -1.17 -1.27 1.23; H -0.71 -2.06 1.67; H -2.07 -1.06 1.64"}], "lowest_complexes_found": [{"what": "the reactants' complex", "enthalpy_over_the_free_reactants_at_298_K_kJ_mol": {"ωB97M-V": -145.1, "PW6B95-D3(BJ)": -129.4, "PBE0-D3(BJ)": -132.5, "r²SCAN-D4": -143.7, "range": "15.7 kJ/mol, 11% of their mean size", "signs": "agree"}, "entropy_at_298_K_J_mol_K": -166.6, "parting": ["N–N 1.43 Å, order 1.06"], "forming": ["Ru–N 3.00 Å, order 0.04", "Ru–N 2.10 Å, order 0.55"], "charge_on_the_first_reactants_atoms_e": -0.2}, {"what": "an intermediate with both the old and the new bonds", "enthalpy_over_the_free_reactants_at_298_K_kJ_mol": {"ωB97M-V": -36.9, "PW6B95-D3(BJ)": -29.5, "PBE0-D3(BJ)": -29.1, "r²SCAN-D4": -36.8, "range": "7.8 kJ/mol, 24% of their mean size", "signs": "agree"}, "entropy_at_298_K_J_mol_K": -164.6, "parting": ["N–N 1.43 Å, order 1.04"], "forming": ["Ru–N 2.09 Å, order 0.50", "Ru–N 2.10 Å, order 0.52"], "charge_on_the_first_reactants_atoms_e": -0.37}]}], "rates": {"°C": [100, 200, 300, 400], "log10_rate_constant_cm3_per_molecule_and_s": {"ωB97M-V": [-32.0, -28.3, -25.8, -24.0], "PW6B95-D3(BJ)": [-31.0, -27.5, -25.1, -23.4], "PBE0-D3(BJ)": [-30.6, -27.1, -24.8, -23.2], "r²SCAN-D4": [-23.9, -21.8, -20.5, -19.5], "range": [8.1, 6.5, 5.3, 4.5]}, "ωB97M-V_log10_chance_per_collision": [-22.6, -18.9, -16.5, -14.7], "ωB97M-V_limited_at_300_°C_by": "a saddle", "ωB97M-V_tunnelling_factor_at_the_highest_saddle": [1.3, 1.2, 1.1, 1.1]}, "doubts": ["A single product has to lose its energy in collisions, so at a reactor's low pressure the rate can be far lower, or the product may fall apart in another way.", "Some of these results are doubtful; see the notes after them."], "notes_on_the_results": {"doubts": ["In ωB97X-D3(BJ) Ru(acac)2(NH2)2(CO) has a singlet form at least 31 kJ/mol lower, in which a new C–N bond has formed, so it may not last.", "The singlet saddle mixes spins (⟨S²⟩ is 0.46 in ωB97M-V, for 0), so one determinant describes it poorly, and nothing was projected out.", "At 100 °C and 1 bar a complex's free energy in ωB97M-V is 82 kJ/mol under both the free reactants' and the products'. So once collisions have cooled it the pair can be held there, and the products may come far more slowly than this rate, which counts only free reactants."]}, "run_times": ["search over shapes, conformers and spins, with the learned potential OrbMol-v2, 2 runs (31 to 37 atoms): 160 to 1,113 s each on 16 vCPUs (AMD EPYC).", "ωB97X-D3(BJ) relaxations and vibrations, and single points in four functionals, in PySCF (31 atoms): 7,491 s on 16 vCPUs (Intel Xeon).", "search over shapes, conformers and spins, with the learned potential OrbMol-v2 (6 atoms): 16 s on 4 vCPUs (AMD EPYC).", "ωB97X-D3(BJ) relaxations and vibrations, and single points in four functionals, in PySCF (6 atoms): 35 s on 4 vCPUs (AMD EPYC).", "ωB97X-D3(BJ) relaxations and vibrations, and single points in four functionals, in PySCF, 2 runs (37 atoms): 14,763 to 19,664 s each on 32 vCPUs (AMD EPYC).", "search for a reaction's path, with the learned potential OrbMol-v2, 3 runs (37 atoms): 1,675 to 2,330 s each on 16 vCPUs (AMD EPYC, Intel Xeon).", "ωB97X-D3(BJ) saddle search and vibrations, and single points in four functionals, in PySCF, 2 runs (37 atoms): 7,009 to 33,615 s each on 32 vCPUs (AMD EPYC, Intel Xeon).", "ωB97X-D3(BJ) relaxation of a complex, its vibrations, and single points in four functionals, in PySCF, 2 runs (37 atoms): 8,449 to 13,058 s each on 32 vCPUs (AMD EPYC)."]}